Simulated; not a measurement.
{"material": "P4₂/mnm RuO₂(100) on Pnma TlAgTe(001)", "family": "metals on semiconductors and insulators", "design": {"substrate": "TlAgTe", "film": "RuO2", "fit": 1}, "method": "One abrupt interface between two stoichiometric slabs in vacuum, at 0 K, with the film strained to the substrate. Indices are on the axes of each space group's standard setting. Each crystal was relaxed beforehand in r²SCAN+rVV10 in VASP. The learned potential PET-MAD ranked its faces and endings, and with D3 chose the arrangement, and but for magnetic metals and some other magnets set the film's thinning and inner displacements and each slab's far face, which DFT holds as they are. r²SCAN+rVV10 in our DFT code (PAW, 480 eV, dipole correction) relaxed up to 6 Å on each side of the interface, and the same atoms of each slab alone, for up to three pairs of endings. The values are those of the pair with the highest work of separation less the cost of its two cuts, which is the potential's less what the bare slabs gain in DFT. Band edges are those of the unstrained bulk crystals in HSE06, plus any spin–orbit shift from r²SCAN in VASP, lined up by the atoms' potentials in each slab's middle, and followed to the interface along any field there.", "check_against_measurements": {"summary": "The barriers were compared with published measurements on 249 pairs, whatever face was measured and with a pair's two barriers related by its measured gap, and were 0.45 eV off for electrons and 0.53 for holes (root mean square), with the largest misses on wide gaps. Their differences between two substrates under one metal beat predicting none, though for electrons only narrowly without the gaps of over 5 eV, but those between two metals on one substrate didn't: they were 0.44 eV off against 0.38, though 70% of those measured at 0.2 eV or more had the right sign. The works were compared with those of 62 pairs, mostly from liquid drops on ceramics or glass and then raised by 28% (the median by which the solid metals' calculated surface energies exceed their liquids' measured surface tensions), and were 0.76 J/m² too high on average, most of all on nitrides, SiC and diamond, and their differences were worse than predicting none (1.04 against 0.54 J/m²). The dipole is unchecked. Where two metals' barriers were calculated to differ by 0.65 eV or more, the measured difference was typically a third of that, so a ranking of metals is the calculation's, and may not hold in real contacts. The 25 electron barriers that were calculated at 0.6 eV or less, with 1.5 eV or more for holes, were 0.5 eV too low on average. About a fifth of the library was added after this comparison: most of its magnets, ordered alloys and semimetals, every crystal of over 24 atoms, and those with Pr, Nd or a noble gas. Eleven electron barriers with those metals, seven of them Cr's, were then 0.77 eV off, or 0.43 without Cr on BN, which was 2.2 eV too low. Three more were stopped unfinished.", "properties": {"electron barrier": {"bar": "missed, with an error in a change of substrate of 0.63 eV, against a bar of 0.40 and 1.31 for predicting no change", "least_change_taken_as_resolved": "0.65 eV"}, "hole barrier": {"bar": "missed, with an error in a change of substrate of 0.80 eV, against a bar of 0.40 and 1.71 for predicting no change", "least_change_taken_as_resolved": "0.8 eV"}}, "failed": {"a barrier's change between two metals on one substrate": "an error of 0.44 eV, against a bar of 0.40 and 0.38 for predicting no change", "work of separation": "an error in a change of 1.04 J/m², against a bar of 0.45 and 0.54 for predicting no change"}}, "known_limit": "Against measurements of liquid metals on crystals with a gap, this method's works of separation did worse than predicting no change. They are those of ideal, clean faces, and can be many times the measured ones, above all on diamond, SiC and nitrides.", "warnings": ["Spin–orbit coupling may close or invert TlAgTe's gap, which these edges don't allow for, so they may be out by a few tenths of an eV.", "Nothing tests how far the two crystals would react in time, or whether this interface could be grown. Other faces, endings or oxygen contents can give very different values."], "caution": "Some of these results are doubtful; see the notes after them.", "substrate": {"formula": "TlAgTe", "space_group": "Pnma", "lattice_lengths_A": [8.725, 4.876, 7.83], "face": "(001)", "cells_in_the_ending": 1, "outer_planes_before_relaxing": "AgTe, Tl at 0.7 Å, Tl at 1.9 Å, AgTe at 2.5 Å", "on_the_relaxed_bare_face": "each element's outermost atom lies at a depth of 0.0 Å for Te, 0.4 Å for Tl and 0.8 Å for Ag", "hse06_gap_eV": 0.88, "r2scan_rvv10_gap_without_spin_orbit_coupling_eV": 0.83, "spin_orbit_coupling_included": true, "bare_ionisation_energy_eV": 4.77, "bare_electron_affinity_eV": 3.89}, "film": {"formula": "RuO2", "space_group": "P4_2/mnm", "lattice_lengths_A": [4.469, 4.469, 3.11], "face": "(100)", "cells_in_the_ending": 1, "outer_planes_before_relaxing": "O, Ru at 0.9 Å, O at 1.7 Å, O at 2.2 Å", "on_the_relaxed_bare_face": "each element's outermost atom lies at a depth of 0.0 Å for O and 0.9 Å for Ru", "note": "The lattice lengths are the unstrained crystal's, and the bare levels the strained film's.", "bare_work_function_eV": 5.77}, "fit": "6 cells of RuO₂(100) on 2 of TlAgTe(001), with [010] along [100], in 85.1 Å² and 180 atoms; the film is strained by +4.5% and −2.4% in the plane and −0.7% along its normal", "values": {"electron_barrier_eV": 0.77, "hole_barrier_eV": 0.11, "work_of_separation_J_per_m2": 0.82, "shortest_distance_across_A": 2.16, "interface_dipole_eV": 1.12}, "standard_errors": {"work_of_separation_J_per_m2": 0.03, "electron_barrier_eV": 0.23, "hole_barrier_eV": 0.23, "interface_dipole_eV": 0.32, "shortest_distance_across_A": 0.06}, "definitions": {"electron_barrier_eV": "The substrate's conduction edge less the Fermi level.", "hole_barrier_eV": "The Fermi level less the substrate's valence edge.", "work_of_separation_J_per_m2": "The energy to part the interface into two relaxed slabs, with the film still strained.", "shortest_distance_across_A": "The shortest distance between an atom of the substrate and one of the film.", "interface_dipole_eV": "How far joining raises the film's levels against the substrate's, from where a common vacuum level puts them.", "standard_errors": "Rough allowances for tied endings, a field in a slab, charge in r²SCAN's bands or a semimetal's gap on the k-mesh. They aren't statistical, and leave out the method's own error."}, "search": ["the learned potential PET-MAD, with D3's dispersion, relaxed 48 placings of 3 pairs of endings, and has a work of separation of 0.71 J/m² for this one", "TlAgTe ends, before relaxing and in one cell of its face, in AgTe, Tl at 0.7 Å, Tl at 1.9 Å, AgTe at 2.5 Å", "RuO₂ ends, before relaxing and in one cell of its face, in O, Ru at 0.9 Å, O at 1.7 Å, O at 2.2 Å"], "other_endings": ["in the same DFT with TlAgTe ending in Tl, AgTe at 0.6 Å, AgTe at 2.1 Å, Tl at 2.7 Å, which ranks 0.02 J/m² behind: electron barrier 0.53 eV, hole barrier 0.35 eV, dipole +1.61 eV and work of separation 0.76 J/m², with a bare ionisation energy of 4.51 eV for TlAgTe and O–Te nearest across (its joined cell's furthest atom, of Te, moved 0.42 Å)", "in the same DFT with TlAgTe ending in Tl, AgTe at 1.8 Å, which ranks 0.13 J/m² behind: electron barrier 0.83 eV, hole barrier 0.05 eV, dipole +1.47 eV and work of separation 0.64 J/m², with a bare ionisation energy of 4.35 eV for TlAgTe and O–Tl nearest across (its joined cell's furthest atom, of Tl, moved 1.87 Å; less sure, for charge in r²SCAN's own bands and a rearranged joined cell)", "another pair of endings ties with the first, in this ranking or in the potential's alone, so its values could have come first"], "bonding": "shortest distance across 2.16 Å (O–Ag, the film's atom first); contacts within 1.17 times their covalent radii and 0.7 Å of both atoms' shortest: O–Ag 4.7 per nm² at 2.16–2.40 Å, O–Tl 2.4 per nm² at 2.30–2.44 Å, Ru–Te 2.4 per nm² at 2.72 Å, Ru–Tl 1.2 per nm² at 3.27 Å", "structure": {"cell_A": [[0.0, 8.725, 0.0], [-9.752, 0.0, 0.0], [0.0, 0.0, 50.4]], "symbols": "Ag Te Tl Tl Te Ag Ag Te Tl Tl Te Ag Ag Te Tl Tl Te Ag Ag Te Tl Tl Te Ag Ag Te Tl Tl Te Ag Ag Te Tl Tl Te Ag Ag Te Tl Tl Te Ag Ag Te Tl Tl Te Ag Ag Te Tl Tl Te Ag Ag Te Tl Tl Te Ag Ag Te Tl Tl Te Ag Ag Te Tl Tl Te Ag O Ru O O Ru O O Ru O O Ru O O Ru O O Ru O O Ru O O Ru O O Ru O O Ru O O Ru O O Ru O O Ru O O Ru O O Ru O O Ru O O Ru O O Ru O O Ru O O Ru O O Ru O O Ru O O Ru O O Ru O O Ru O O Ru O O Ru O O Ru O O Ru O O Ru O O Ru O O Ru O O Ru O O Ru O O Ru O O Ru O", "substrate_atoms": 72, "positions_from_the_learned_potential_A": [[-3.65, 5.16, 7.75], [-3.65, 2.64, 6.96], [-1.21, 0.35, 7.33], [-1.21, 4.11, 9.09], [-3.66, 7.28, 9.32], [-3.65, 1.59, 9.56], [-1.22, 7.19, 10.76], [-1.22, 1.51, 11.09], [-3.65, 4.3, 11.65], [-3.66, 8.62, 12.76], [-1.22, 5.98, 13.31], [-1.22, 2.94, 13.49], [-3.66, 5.79, 14.76], [-3.66, 2.75, 14.94], [-1.22, 0.11, 15.49], [-1.22, 4.47, 16.67], [-3.66, 7.11, 17.22], [-3.66, 1.43, 17.4], [-1.22, 7.3, 18.68], [-1.22, 1.61, 18.86], [-3.66, 4.25, 19.41], [-3.66, 8.62, 20.59], [-1.22, 5.98, 21.14], [-1.22, 2.94, 21.32], [-3.66, 5.79, 22.59], [-3.66, 2.75, 22.77], [-1.22, 0.11, 23.32], [-1.19, 4.48, 24.62], [-3.64, 7.06, 25.06], [-3.67, 1.58, 25.32], [-1.19, 7.6, 26.37], [-1.27, 1.81, 26.75], [-3.62, 4.78, 27.75], [-3.69, 8.41, 28.52], [-0.97, 6.38, 28.95], [-1.94, 2.6, 29.24], [-8.53, 5.16, 7.75], [-8.53, 2.64, 6.96], [-6.09, 0.35, 7.33], [-6.09, 4.11, 9.09], [-8.53, 7.28, 9.32], [-8.53, 1.59, 9.56], [-6.09, 7.19, 10.76], [-6.09, 1.51, 11.09], [-8.53, 4.3, 11.65], [-8.53, 8.62, 12.76], [-6.09, 5.98, 13.31], [-6.09, 2.94, 13.49], [-8.53, 5.79, 14.76], [-8.53, 2.75, 14.94], [-6.09, 0.11, 15.49], [-6.09, 4.47, 16.67], [-8.53, 7.11, 17.22], [-8.53, 1.43, 17.4], [-6.09, 7.3, 18.68], [-6.09, 1.61, 18.86], [-8.53, 4.25, 19.41], [-8.53, 8.62, 20.59], [-6.09, 5.98, 21.14], [-6.09, 2.94, 21.32], [-8.53, 5.79, 22.59], [-8.53, 2.75, 22.77], [-6.09, 0.11, 23.32], [-6.12, 4.45, 24.64], [-8.54, 7.16, 24.97], [-8.56, 1.52, 25.3], [-6.11, 7.49, 26.34], [-6.08, 1.75, 26.73], [-8.55, 4.18, 28.11], [-8.52, 8.45, 28.3], [-6.34, 6.36, 28.96], [-5.42, 2.66, 29.19], [-3.69, 6.78, 43.44], [-5.32, 7.35, 42.56], [-3.69, 8.3, 41.72], [-5.32, 6.1, 41.17], [-3.69, 5.26, 40.33], [-5.32, 0.06, 39.49], [-3.69, 6.6, 38.94], [-5.32, 7.44, 38.11], [-3.69, 8.28, 37.26], [-5.32, 6.1, 36.73], [-3.69, 5.28, 35.9], [-5.32, 0.04, 35.02], [-3.69, 6.59, 34.47], [-5.32, 7.42, 33.6], [-3.69, 8.25, 32.75], [-5.3, 6.06, 32.2], [-3.7, 5.07, 31.52], [-5.31, 0.53, 30.46], [-3.69, 2.42, 43.44], [-5.32, 2.99, 42.56], [-3.69, 3.94, 41.72], [-5.32, 1.73, 41.17], [-3.69, 0.9, 40.33], [-5.32, 4.42, 39.49], [-3.69, 2.24, 38.94], [-5.32, 3.08, 38.11], [-3.69, 3.92, 37.26], [-5.32, 1.74, 36.73], [-3.7, 0.89, 35.89], [-5.32, 4.46, 35.09], [-3.69, 2.27, 34.57], [-5.34, 3.11, 33.74], [-3.69, 3.92, 32.95], [-5.33, 1.74, 32.42], [-3.69, 0.97, 31.55], [-5.23, 4.2, 30.67], [-6.94, 6.78, 43.44], [-8.57, 7.35, 42.56], [-6.94, 8.3, 41.72], [-8.57, 6.1, 41.17], [-6.94, 5.26, 40.33], [-8.57, 0.06, 39.49], [-6.94, 6.6, 38.94], [-8.57, 7.44, 38.11], [-6.95, 8.28, 37.26], [-8.57, 6.1, 36.73], [-6.95, 5.29, 35.9], [-8.57, 0.04, 35.01], [-6.95, 6.59, 34.46], [-8.57, 7.42, 33.59], [-6.94, 8.25, 32.74], [-8.57, 6.1, 32.12], [-6.95, 5.16, 31.36], [-8.56, 0.45, 30.52], [-6.94, 2.42, 43.44], [-8.57, 2.99, 42.56], [-6.94, 3.94, 41.72], [-8.57, 1.73, 41.17], [-6.94, 0.9, 40.33], [-8.57, 4.42, 39.49], [-6.94, 2.24, 38.94], [-8.57, 3.08, 38.11], [-6.95, 3.92, 37.26], [-8.57, 1.74, 36.73], [-6.95, 0.89, 35.88], [-8.57, 4.46, 35.08], [-6.96, 2.27, 34.56], [-8.57, 3.12, 33.71], [-6.95, 3.95, 32.86], [-8.57, 1.75, 32.39], [-6.94, 0.95, 31.52], [-8.57, 4.32, 30.59], [-0.44, 6.78, 43.44], [-2.07, 7.35, 42.56], [-0.44, 8.3, 41.72], [-2.07, 6.1, 41.17], [-0.44, 5.26, 40.33], [-2.07, 0.06, 39.49], [-0.44, 6.6, 38.94], [-2.07, 7.44, 38.11], [-0.44, 8.28, 37.26], [-2.07, 6.1, 36.73], [-0.44, 5.29, 35.9], [-2.06, 0.05, 35.02], [-0.44, 6.59, 34.46], [-2.07, 7.42, 33.61], [-0.45, 8.25, 32.74], [-2.09, 6.06, 32.2], [-0.45, 5.16, 31.36], [-2.07, 0.51, 30.46], [-0.44, 2.42, 43.44], [-2.07, 2.99, 42.56], [-0.44, 3.94, 41.72], [-2.07, 1.73, 41.17], [-0.44, 0.9, 40.33], [-2.07, 4.42, 39.49], [-0.44, 2.24, 38.94], [-2.07, 3.08, 38.11], [-0.44, 3.92, 37.26], [-2.07, 1.74, 36.73], [-0.44, 0.89, 35.88], [-2.06, 4.46, 35.09], [-0.43, 2.27, 34.55], [-2.05, 3.11, 33.74], [-0.44, 3.95, 32.86], [-2.05, 1.74, 32.42], [-0.44, 0.94, 31.53], [-2.17, 4.22, 30.65]], "relaxed_positions_A": [[-3.65, 5.16, 7.75], [-3.65, 2.64, 6.96], [-1.21, 0.35, 7.33], [-1.21, 4.11, 9.09], [-3.66, 7.28, 9.32], [-3.65, 1.59, 9.56], [-1.22, 7.19, 10.76], [-1.22, 1.51, 11.09], [-3.65, 4.3, 11.65], [-3.66, 8.62, 12.76], [-1.22, 5.98, 13.31], [-1.22, 2.94, 13.49], [-3.66, 5.79, 14.76], [-3.66, 2.75, 14.94], [-1.22, 0.11, 15.49], [-1.22, 4.47, 16.67], [-3.66, 7.11, 17.22], [-3.66, 1.43, 17.4], [-1.22, 7.3, 18.68], [-1.22, 1.61, 18.86], [-3.66, 4.25, 19.41], [-3.66, 8.62, 20.59], [-1.22, 5.98, 21.14], [-1.22, 2.94, 21.32], [-3.66, 5.79, 22.59], [-3.66, 2.75, 22.77], [-1.22, 0.11, 23.32], [-1.17, 4.51, 24.6], [-3.64, 6.99, 25.15], [-3.68, 1.56, 25.29], [-1.19, 7.74, 26.35], [-1.27, 1.88, 26.76], [-3.67, 4.73, 27.75], [-3.67, 8.46, 28.48], [-1.03, 6.38, 28.97], [-2.05, 2.56, 29.28], [-8.53, 5.16, 7.75], [-8.53, 2.64, 6.96], [-6.09, 0.35, 7.33], [-6.09, 4.11, 9.09], [-8.53, 7.28, 9.32], [-8.53, 1.59, 9.56], [-6.09, 7.19, 10.76], [-6.09, 1.51, 11.09], [-8.53, 4.3, 11.65], [-8.53, 8.62, 12.76], [-6.09, 5.98, 13.31], [-6.09, 2.94, 13.49], [-8.53, 5.79, 14.76], [-8.53, 2.75, 14.94], [-6.09, 0.11, 15.49], [-6.09, 4.47, 16.67], [-8.53, 7.11, 17.22], [-8.53, 1.43, 17.4], [-6.09, 7.3, 18.68], [-6.09, 1.61, 18.86], [-8.53, 4.25, 19.41], [-8.53, 8.62, 20.59], [-6.09, 5.98, 21.14], [-6.09, 2.94, 21.32], [-8.53, 5.79, 22.59], [-8.53, 2.75, 22.77], [-6.09, 0.11, 23.32], [-6.14, 4.5, 24.61], [-8.53, 7.1, 25.03], [-8.56, 1.48, 25.3], [-6.1, 7.7, 26.33], [-6.1, 1.85, 26.76], [-8.55, 4.16, 28.13], [-8.54, 8.28, 28.37], [-6.32, 6.38, 28.97], [-5.32, 2.56, 29.27], [-3.69, 6.8, 43.41], [-5.32, 7.37, 42.54], [-3.69, 8.32, 41.7], [-5.31, 6.11, 41.15], [-3.69, 5.27, 40.31], [-5.31, 0.07, 39.47], [-3.69, 6.61, 38.92], [-5.31, 7.45, 38.08], [-3.69, 8.3, 37.24], [-5.32, 6.11, 36.71], [-3.69, 5.29, 35.88], [-5.32, 0.05, 34.99], [-3.69, 6.59, 34.45], [-5.31, 7.43, 33.58], [-3.69, 8.27, 32.74], [-5.32, 6.09, 32.18], [-3.69, 5.09, 31.51], [-5.33, 0.47, 30.44], [-3.69, 2.43, 43.41], [-5.32, 3.0, 42.54], [-3.69, 3.95, 41.7], [-5.31, 1.75, 41.15], [-3.69, 0.91, 40.31], [-5.31, 4.43, 39.47], [-3.69, 2.25, 38.92], [-5.31, 3.09, 38.08], [-3.69, 3.93, 37.24], [-5.32, 1.75, 36.71], [-3.69, 0.89, 35.86], [-5.32, 4.46, 35.06], [-3.69, 2.28, 34.56], [-5.34, 3.12, 33.71], [-3.69, 3.93, 32.93], [-5.33, 1.75, 32.4], [-3.69, 0.97, 31.51], [-5.2, 4.24, 30.62], [-6.94, 6.8, 43.41], [-8.57, 7.37, 42.54], [-6.94, 8.32, 41.7], [-8.57, 6.11, 41.15], [-6.94, 5.27, 40.31], [-8.56, 0.07, 39.47], [-6.94, 6.61, 38.92], [-8.57, 7.45, 38.08], [-6.94, 8.3, 37.24], [-8.57, 6.11, 36.71], [-6.94, 5.29, 35.88], [-8.57, 0.04, 34.98], [-6.94, 6.59, 34.43], [-8.57, 7.42, 33.55], [-6.93, 8.26, 32.73], [-8.57, 6.14, 32.08], [-6.94, 5.18, 31.34], [-8.56, 0.54, 30.45], [-6.94, 2.43, 43.41], [-8.57, 3.0, 42.54], [-6.94, 3.95, 41.7], [-8.57, 1.75, 41.15], [-6.94, 0.91, 40.31], [-8.56, 4.43, 39.47], [-6.94, 2.25, 38.92], [-8.57, 3.09, 38.08], [-6.94, 3.93, 37.24], [-8.57, 1.75, 36.71], [-6.94, 0.89, 35.85], [-8.57, 4.46, 35.05], [-6.95, 2.28, 34.54], [-8.57, 3.14, 33.68], [-6.94, 3.94, 32.83], [-8.57, 1.76, 32.39], [-6.93, 0.96, 31.5], [-8.56, 4.35, 30.56], [-0.44, 6.8, 43.41], [-2.07, 7.37, 42.54], [-0.44, 8.32, 41.7], [-2.06, 6.11, 41.15], [-0.44, 5.27, 40.31], [-2.06, 0.07, 39.47], [-0.44, 6.61, 38.92], [-2.06, 7.45, 38.08], [-0.44, 8.3, 37.24], [-2.06, 6.11, 36.71], [-0.44, 5.29, 35.88], [-2.06, 0.05, 34.99], [-0.44, 6.59, 34.43], [-2.07, 7.43, 33.58], [-0.45, 8.26, 32.73], [-2.06, 6.09, 32.18], [-0.44, 5.18, 31.34], [-2.05, 0.47, 30.44], [-0.44, 2.43, 43.41], [-2.07, 3.0, 42.54], [-0.44, 3.95, 41.7], [-2.06, 1.75, 41.15], [-0.44, 0.91, 40.31], [-2.06, 4.43, 39.47], [-0.44, 2.25, 38.92], [-2.06, 3.09, 38.08], [-0.44, 3.93, 37.24], [-2.06, 1.75, 36.71], [-0.44, 0.89, 35.85], [-2.06, 4.46, 35.06], [-0.43, 2.28, 34.54], [-2.04, 3.12, 33.71], [-0.44, 3.94, 32.83], [-2.05, 1.75, 32.4], [-0.44, 0.96, 31.5], [-2.17, 4.25, 30.62]], "largest_force_eV_per_A": 0.076}, "notes_on_the_results": {"warnings": ["The Fermi level has reached r²SCAN's own valence band, whose carriers hold it back, so the barriers are less sure. The edges are read just behind the relaxed atoms.", "The crystals have begun to react or mix, and the values include that. These atoms have lost at least half of their shortest bonds to their own crystal, and are bonded to the other: 2 Te of TlAgTe (from Ag to Ru) and 2 Ag of TlAgTe (from Te to O)."]}, "run_times": ["structure search with the learned potential PET-MAD and D3 (180 atoms): 460 s on 16 vCPUs (AMD EPYC).", "r²SCAN+rVV10 potentials and edges of a bulk crystal in our DFT code (12 atoms): 13 s on 16 vCPUs (AMD EPYC).", "HSE06 band edges of a bulk crystal in our DFT code (12 atoms): 20 s on 16 vCPUs (AMD EPYC).", "r²SCAN+rVV10 relaxation of a slab in our DFT code, 7 runs (72 to 180 atoms): 81 to 1,131 s each on 16 vCPUs (Intel Xeon).", "r²SCAN+rVV10 single point of a slab in our DFT code, 3 runs (180 atoms): 277 to 314 s each on 60 vCPUs (AMD EPYC, Intel Xeon).", "r²SCAN+rVV10 single point of a slab in our DFT code, 4 runs (72 to 108 atoms): 161 to 254 s each on 16 vCPUs (AMD EPYC, Intel Xeon)."]}